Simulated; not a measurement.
{"material": "amorphous Si₁₇Se₅₇.₃Te₂₅.₇", "family": "chalcogenide glasses", "design": {"Ge": 0, "As": 0, "Sb": 0, "Si": 17, "Ga": 0, "chalcogens": {"Se": 69, "Te": 31}}, "nominal_atomic_percent": {"Si": 17, "Se": 57.27, "Te": 25.73}, "method": "One small cell of this glass, which a learned potential quenched from the melt. r²SCAN-D3 in the DFT code relaxed the atoms without spin, in a cell whose volume the potential had set, and HSE06 was run on the result. A gap lies between a cell's highest filled and lowest empty levels at Γ. The gap without tail states leaves about four orbitals per hundred atoms out of each band. The formation energy is from the elements' crystals, with no correction. The quench is many orders of magnitude faster than any real melt's, and the glass has no hydrogen or pores, so a deposited film may be denser or lighter. This composition may crystallise or unmix when it is really melted. In tests r²SCAN-D3 lowered the potential's resting cells by 20 to 75 meV/atom, so the potential's structures are approximate.", "check_against_measurements": "None of these values has been checked against measurements.", "atoms_in_the_cell": {"Se": 47, "Si": 14, "Te": 21}, "shows_crystalline_order": false, "formation_energy_ev_per_atom": -0.15, "r2scan_gap_ev": 0.923, "r2scan_gap_without_tail_states_ev": 1.439, "hse06_gap_ev": 1.37, "hse06_gap_without_tail_states_ev": 1.927, "relaxation": {"converged": true, "steps": 41, "energy_change_ev": -3.059, "largest_force_left_ev_per_angstrom": 0.047}, "structure_from_the_learned_potential": {"cubic_cell_side_angstrom": 14.003, "positions_angstrom": {"Se": [[11.37, 10.956, 12.61], [1.338, 12.527, 2.289], [3.301, 13.015, 5.453], [1.684, 10.772, 9.471], [13.007, 4.145, 8.649], [2.603, 13.0, 12.31], [13.703, 8.257, 11.56], [0.925, 10.229, 5.196], [8.374, 5.906, 12.258], [12.091, 10.108, 8.603], [10.663, 6.745, 8.285], [10.349, 6.932, 4.686], [12.188, 8.355, 5.178], [13.049, 4.475, 1.669], [1.133, 9.607, 12.918], [1.925, 2.031, 3.369], [7.763, 0.65, 10.08], [8.062, 1.589, 6.428], [0.915, 4.479, 12.37], [9.682, 7.838, 12.535], [2.458, 4.383, 8.953], [4.918, 0.291, 1.351], [5.174, 11.93, 10.201], [0.394, 4.854, 5.375], [4.839, 2.078, 11.955], [1.097, 1.557, 6.759], [9.333, 4.396, 13.777], [6.297, 8.207, 0.554], [9.305, 12.354, 4.73], [4.719, 6.014, 11.758], [4.35, 1.001, 8.409], [9.465, 3.791, 9.304], [9.392, 11.571, 11.524], [11.706, 2.551, 11.881], [6.085, 3.977, 8.948], [11.133, 0.792, 8.537], [0.904, 1.198, 10.308], [4.264, 8.295, 4.987], [0.395, 7.509, 8.051], [12.09, 0.442, 3.211], [0.419, 1.434, 0.029], [9.183, 13.3, 1.138], [13.642, 12.143, 5.654], [4.12, 3.782, 5.725], [9.473, 3.2, 3.161], [3.914, 7.619, 10.254], [11.96, 11.015, 2.468]], "Si": [[5.842, 1.904, 9.904], [2.448, 11.464, 4.002], [13.986, 2.412, 12.019], [0.003, 9.225, 9.498], [9.037, 1.711, 8.496], [1.934, 3.16, 5.353], [10.561, 12.777, 2.877], [13.347, 12.552, 3.425], [0.824, 3.636, 0.497], [4.171, 3.243, 7.951], [0.85, 2.797, 8.656], [1.115, 11.451, 11.58], [11.474, 2.771, 9.619], [12.276, 8.141, 7.464]], "Te": [[6.216, 0.988, 3.425], [8.826, 7.56, 6.687], [12.921, 12.695, 11.564], [5.794, 12.685, 4.944], [4.099, 9.85, 2.97], [7.607, 4.193, 1.671], [8.263, 10.135, 3.739], [5.926, 7.59, 8.596], [5.643, 10.35, 12.22], [7.092, 11.576, 8.602], [1.66, 6.569, 3.976], [6.496, 0.705, 13.354], [8.564, 9.281, 10.706], [5.507, 9.787, 6.96], [4.169, 6.778, 0.117], [2.98, 3.785, 1.816], [7.553, 7.131, 2.524], [13.982, 6.836, 1.798], [7.887, 11.059, 1.138], [3.747, 11.374, 13.982], [8.774, 3.89, 5.496]]}}, "structure_relaxed_by_dft": {"cubic_cell_side_angstrom": 14.003, "positions_angstrom": {"Se": [[11.251, 12.049, 13.013], [1.466, 12.267, 2.395], [3.508, 12.618, 5.603], [1.644, 10.876, 9.569], [13.151, 4.363, 8.572], [2.455, 12.862, 12.744], [12.914, 8.929, 11.49], [0.934, 10.009, 5.351], [9.338, 6.283, 12.406], [12.076, 10.311, 8.235], [10.682, 6.943, 8.602], [10.266, 6.537, 5.013], [12.172, 7.956, 5.21], [12.968, 4.586, 1.841], [0.849, 9.502, 12.86], [1.752, 1.97, 3.311], [8.115, 0.779, 9.757], [8.032, 1.43, 5.999], [0.513, 4.615, 12.361], [8.772, 8.528, 13.175], [2.656, 4.541, 8.813], [5.437, 13.897, 0.603], [5.186, 12.129, 10.721], [0.728, 5.145, 5.358], [5.997, 2.784, 11.953], [1.161, 1.72, 6.721], [9.768, 5.321, 0.423], [6.28, 7.31, 1.193], [9.417, 11.861, 5.031], [3.98, 6.091, 11.83], [4.434, 1.118, 8.682], [9.609, 3.855, 8.367], [9.343, 12.082, 11.747], [11.385, 2.602, 11.359], [6.266, 4.063, 8.626], [11.339, 0.864, 7.97], [0.874, 1.451, 10.254], [4.688, 7.852, 4.905], [0.389, 7.656, 8.241], [12.029, 0.107, 3.299], [13.741, 1.528, 13.868], [9.099, 12.779, 1.462], [13.832, 12.11, 5.702], [4.265, 3.507, 5.58], [9.437, 2.706, 2.579], [3.796, 7.861, 10.321], [12.103, 10.679, 2.586]], "Si": [[6.214, 2.085, 9.783], [2.503, 11.152, 4.142], [13.621, 2.568, 11.849], [13.823, 9.5, 9.483], [9.182, 1.651, 7.928], [1.987, 3.241, 5.192], [10.598, 12.313, 3.11], [13.444, 12.296, 3.472], [0.486, 3.635, 0.426], [4.279, 3.252, 7.854], [0.979, 3.021, 8.593], [0.993, 11.464, 11.699], [11.528, 2.858, 9.094], [12.294, 8.162, 7.502]], "Te": [[5.52, 1.05, 2.921], [8.901, 7.611, 6.89], [12.911, 12.808, 11.23], [5.829, 12.931, 4.581], [4.128, 9.526, 3.006], [7.604, 4.134, 1.434], [8.674, 9.688, 3.94], [5.936, 7.54, 8.83], [5.941, 10.255, 12.439], [6.741, 11.765, 8.787], [1.915, 6.832, 3.825], [7.247, 0.935, 13.215], [8.545, 9.725, 10.876], [5.495, 9.767, 7.316], [3.873, 7.085, 0.16], [2.754, 3.55, 1.548], [6.292, 6.025, 3.397], [13.926, 6.912, 1.766], [7.483, 10.779, 1.655], [3.492, 10.818, 13.903], [9.496, 3.395, 5.002]]}}, "run_times": ["a learned potential's quench at 0.5 K/ps in LAMMPS, 4 melts to a run, 4 runs (400 atoms): 4,654 to 6,572 s each on 4 vCPUs (AMD EPYC).", "a learned potential's quench of 6 small cells in LAMMPS (82 atoms): 218 s on 4 vCPUs (AMD EPYC).", "r²SCAN-D3 relaxation, 6 runs (78 to 82 atoms): 196 to 677 s each on 16 vCPUs (Intel Xeon).", "r²SCAN-D3 single point, 6 runs (78 to 82 atoms): 14 to 26 s each on 16 vCPUs (AMD EPYC, Intel Xeon).", "HSE06 single point, 6 runs (78 to 82 atoms): 31 to 64 s each on 16 vCPUs (AMD EPYC, Intel Xeon)."]}